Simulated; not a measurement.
{"formula": "Ba2CaB18", "space_group": "P4/mmm", "property": "plasma frequency and Fermi velocity", "method": {"name": "r²SCAN", "program": "The DFT code and BoltzTraP2 26.3.1", "known_error": "In our tests on 28 metals, its plasma frequencies missed the measured ones by 13% in the median and were mostly too high, most of all in the magnets Fe and FeSn, at 1.7 and 2.6 times the measured."}, "caution": "Some of these results are doubtful; see the notes after them.", "values": {"plasma_frequency_eV": null, "rms_fermi_velocity_1e5_m_per_s": null, "resistivity_times_mean_free_path_1e-16_ohm_m2": null}, "structure": {"cell": {"a": 4.225, "c": 12.678}, "sites": [["Ba", "2g", 0, 0, 0.3312], ["Ca", "1a", 0, 0, 0], ["B", "2h", 0.5, 0.5, 0.0658], ["B", "2h", 0.5, 0.5, 0.262], ["B", "2h", 0.5, 0.5, 0.401], ["B", "4o", 0.2049, 0.5, 0.5], ["B", "8t", 0.204, 0.5, 0.1625]], "relaxed_in": "r²SCAN", "starting_structure": "a guess, made by putting other elements into another crystal's structure, and relaxing or resizing it with learned potentials"}, "ground_state": {"method": "r²SCAN", "program": "dft", "energy_above_hull_meV_per_atom": 5, "magnetic_order": "none"}, "notes_on_the_results": {"notes": ["BoltzTraP2 interpolated the bands from 1496 irreducible k-points. The sums over the Fermi surface are at 300 K, without spin–orbit coupling. The plasma frequency is Drude's, unscreened. All electrons are taken to have one mean free path λ, which isn't calculated. Correlations that make electrons heavier are left out. The figures below failed a check, so they are only a guide, and aren't given as values.", "The plasma frequency is 0.38 eV in the ab plane and 0.36 along c, with a root mean square of 0.38. The root-mean-square velocity is 2.48 × 10⁵ m/s. On their own k-mesh, these sums have 0.009 states per eV and atom at the Fermi level.", "The resistivity times λ is 909 × 10⁻¹⁶ Ω m² in the ab plane and 979 along c, with a harmonic mean of 931.", "With under 0.02 states per eV and atom at the Fermi level the sums are unsure, since the k-meshes may miss or misjudge such small pockets of carriers. The valence and conduction bands overlap by next to nothing, if at all, so the number of carriers depends strongly on the temperature.", "The remaining notes are on the crystal's structure and ground state.", "The ground state's bands, in r²SCAN, touch or overlap only slightly, and that functional can close a real gap."]}, "run_times": {"this_property": ["r²SCAN single point with band energies, 9 runs (21 atoms, 243 k-points): from 11 s (bands at 45 k-points) to 36 s (bands at 1,496 k-points) on 16 vCPUs (AMD EPYC), summing to 2.5 min.", "BoltzTraP2, band interpolation and Boltzmann transport, 5 runs (21 atoms, 7 bands): from 3 s (105 irreducible k-points) to 17 s (1,496 irreducible k-points) on 4 vCPUs (AMD EPYC), summing to 32 s.", "Together these used 42 vCPU-minutes."]}}